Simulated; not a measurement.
{"formula": "Na3Cu3As2", "space_group": "R-3m", "property": "effective masses", "method": {"name": "r²SCAN without spin–orbit coupling or phonons, as the bare bands' conductivity masses, averaged over each edge's carriers at 300 K", "program": "The DFT code and BoltzTraP2 26.3.1"}, "notes": ["A carrier's mass is the harmonic mean over directions.", "The distance to the next band is the least at one k-point, among the states within 0.1 eV of the edge.", "Spin–orbit coupling splits a degenerate valence top, and can make the holes' density-of-states mass lighter.", "Coordinates of k are in the reciprocal axes of the conventional cell."], "caution": "Some of these results are doubtful; see the notes after them.", "values": {"electron_mass_mₑ": 0.18, "electron_masses_by_direction_mₑ": {"in the ab plane": 0.13, "along c": 1.4}, "electron_density_of_states_mass_mₑ": 0.29, "effective_density_of_conduction_states_at_300_K_per_cm3": 4e+18, "conduction_bottom_at": "Γ", "distance_to_the_next_conduction_band_eV": 1.1, "hole_mass_mₑ": 0.66, "hole_masses_by_direction_mₑ": {"in the ab plane": 0.51, "along c": 1.7}, "hole_density_of_states_mass_mₑ": 1.4, "effective_density_of_valence_states_at_300_K_per_cm3": 4e+19, "valence_top_at": "zone-boundary point k = (0, 0, 1.5)", "distance_to_the_next_valence_band_eV": 0.0}, "structure": {"cell": {"a": 5.209, "c": 19.732}, "sites": [["Na", "3a", 0, 0, 0], ["Na", "6c", 0, 0, 0.4104], ["Cu", "9d", 0.5, 0, 0.5], ["As", "6c", 0, 0, 0.2581]], "relaxed_in": "r²SCAN", "starting_structure": "a guess, made by putting other elements into another crystal's structure, and relaxing or resizing it with learned potentials"}, "ground_state": {"method": "r²SCAN", "program": "dft", "energy_above_hull_meV_per_atom": 0, "magnetic_order": "none"}, "notes_on_the_results": {"notes": ["Two bands meet at the valence top, to within 5 meV.", "The gap of these bands, 0.45 eV, is well under HSE06's with spin–orbit coupling, 0.88, so a light band's mass is probably too light.", "The remaining notes are on the crystal's structure and ground state.", "In r²SCAN, a gap as narrow as this crystal's is often half the real one, or less."], "on_the_method": {"known_error": "These bands' gap is far from HSE06's, which our tests don't cover, and a light band's mass can then be off by a factor of two or more."}}, "run_times": {"this_property": ["r²SCAN single point with band energies (8 atoms, 196 k-points, bands at 40 k-points): 23 s on 4 vCPUs (Intel Xeon).", "r²SCAN single point with band energies, 5 runs (8 atoms, 196 k-points): from 8 s (bands at 181 k-points) to 14 s (bands at 320 k-points) on 16 vCPUs, summing to 55 s.", "BoltzTraP2, band interpolation and Boltzmann transport (8 atoms, 3 bands, 689 irreducible k-points): 24 s on 4 vCPUs (AMD EPYC).", "Together these used 18 vCPU-minutes."]}}